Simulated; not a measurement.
{"property": "nucleation of a metal on a surface: a small cluster, flat against heaped", "metal": "Al", "atoms": 6, "substrate": "bare TiN(111), ending in Ti", "series": ["Al clusters on bare TiN(111), ending in Ti, by the number of atoms", "Clusters of 6 atoms on bare TiN(111), ending in Ti, by the metal", "Clusters of 6 Al atoms, by the substrate"], "slab": "The slab was cut from the bulk crystal, with 7 atomic layers, of which 4 are Ti. The lowest 3 are held at the bulk's places. A held layer of O covers its back. Its cell has 96 atoms. This slab's lowest state is magnetic in r²SCAN+rVV10, and more weakly so in RPBE, which wasn't checked against a measurement.", "method": "Plane-wave PAW DFT, with a dipole correction, a 3×3 k-mesh and 0.15 eV of Gaussian smearing, from which the energies are extrapolated to none. PBEsol (cutoff 510 eV) chose the structures. r²SCAN+rVV10 (570 eV) and RPBE (510 eV) relaxed those again wherever they give a value, with no wider search. All are on r²SCAN+rVV10's lattice. In the DFT code each final energy had a search for lower electronic states with collinear spins, which doesn't try every magnetic order. There is no spin–orbit, zero-point or thermal term, and no vibrations were calculated. The free atom is in each method's lowest state, which needn't be the real atom's.", "search": "The learned potentials PET-MAD-S v1.6.0 and PET-OMat-S v1.0.0 (with D3) and a third one relaxed 490 random, grown and altered starts, and any that split or came within 4.3 Å of its periodic image was dropped. PBEsol at 450 eV on a 2×2 k-mesh shifted off Γ began to relax 20 of their low structures, and went on with 6, of which 2 had the full settings. A potential also chose some of the relaxations' steps, but every structure here ends on DFT's own forces (at most 0.06 eV/Å, or 0.08 in the other relaxed methods).", "definitions": "A cluster is heaped if an atom sits on top of others, or stands over 1.2 Å above one and clearly further from the slab, so an upright one counts. Any other is called flat, and can be tilted, puckered or even three-dimensional. Either may be a saddle. One under which a bond of the slab has parted counts apart, as reacted. Reactions, alloying and defects weren't searched for. But for their difference, the energies are of the lower of flat and heaped, and a positive binding is a gain.", "known_errors": "This method missed our own marks against measurements. In r²SCAN+rVV10, dimers' binding on metals had a median error of 47% (0.09 eV; always guessing the measured median gives 34%), too strong in 6 of 14, with the right sign in 10 of 11 changes over 0.1 eV. Lone atoms' binding, nearly all on metals, had a median error of 26% (0.53 eV; always guessing the measured median gives 15%), too strong in 21 of 26, with the right sign in 48 of 62 changes over 0.1 eV. Whether the flat cluster of six is the lower gave the observed wetting in 50 of 59 pairs, and wrongly said 'wets' in 9 and 'does not wet' in 0, while guessing that metals alone are wetted gets 50. No nitride, silica or passivated face was among these. A search of twice the effort from another seed, on 25 random pairs of this sort, ended over 0.1 eV lower for 8 of 129 structures and as much higher for 1 (by at most 1.2 eV, or 11% of that one's binding against free atoms). It found 6 forms that the first hadn't, and missed 3. With a denser mesh (and a metal one layer thicker) or a wider sheet, the binding per atom of 12 clusters of four against free atoms moved by at most 0.09 eV (2%). Heaped less flat moved by at most 0.11 eV (10% of its mean size), but for one case whose new search missed the lowest heap, by 2.0 eV.", "doubts": ["Some of these results are doubtful; see the notes after them."], "energies_eV": {"heaped less flat, for the whole cluster (positive if flat is lower)": {"PBEsol": 1.15, "r²SCAN+rVV10": 1.16, "RPBE": 1.05}, "binding per atom, against lone adatoms": {"PBEsol": 0.64, "r²SCAN+rVV10": 0.63, "RPBE": 0.58}, "binding of the last atom, against a lone adatom": {"PBEsol": 1.01, "r²SCAN+rVV10": 1.01, "RPBE": 0.95}, "energy per atom over the bulk metal": {"PBEsol": -0.69, "r²SCAN+rVV10": -0.71, "RPBE": -0.65}, "binding per atom, against free atoms": {"PBEsol": 4.5, "r²SCAN+rVV10": 4.45, "RPBE": 3.81}, "binding against two clusters, of 4 and 2 atoms": {"PBEsol": 1.62, "r²SCAN+rVV10": 1.67, "RPBE": 1.54}, "binding against two clusters, of 3 and 3 atoms": {"PBEsol": 1.2, "r²SCAN+rVV10": 1.24, "RPBE": 1.16}}, "agreement_on_the_sign": {"heaped less flat, for the whole cluster (positive if flat is lower)": "all 3 methods agree", "binding per atom, against lone adatoms": "all 3 methods agree"}, "structures_in_PBEsol": {"surface_cell_ang": [[10.35, 0.0], [-5.17, 8.96]], "flat": {"shape": "planar", "raised_atoms": 0, "distances_between_neighbours_ang": [2.68, 2.68, 2.68, 2.68, 2.68, 2.68, 2.84, 2.84, 2.84], "each_atom's_nearest_in_the_slab_ang": ["Ti 2.78, Ti 2.80, Ti 2.80", "Ti 2.78, Ti 2.80, Ti 2.80", "Ti 2.67, Ti 2.67, Ti 2.95", "Ti 2.78, Ti 2.80, Ti 2.80", "Ti 2.67, Ti 2.67, Ti 2.95", "Ti 2.67, Ti 2.67, Ti 2.95"], "heights_over_the_clean_slab's_highest_atom_but_H_ang": [2.19, 2.19, 2.14, 2.19, 2.14, 2.14], "largest_move_of_a_slab_atom_but_H_ang": 0.06, "bader_charge_e": -2.34, "atoms'_Hirshfeld_moments_muB": [0.0, 0.0, 0.0, 0.0, 0.0, 0.0], "moment_of_the_cell_muB": 0.0, "work_function_eV": 4.34, "binding_within_the_cluster_lifted_off_and_frozen_eV": 11.65, "binding_of_that_frozen_cluster_to_the_slab_eV": 15.35, "distance_to_its_periodic_image_ang": 5.6, "atoms_from_its_middle_ang": ["Al -0.82 -1.42 0.02", "Al 1.64 0.00 0.02", "Al 1.55 -2.68 -0.02", "Al -0.82 1.42 0.02", "Al -3.09 0.00 -0.02", "Al 1.55 2.68 -0.02"], "nearest_slab_atoms_ang": ["Ti 2.59 -1.47 -2.16", "Ti 2.59 1.47 -2.16", "Ti -2.57 -1.51 -2.16", "Ti -2.57 1.51 -2.16", "Ti -0.02 -2.98 -2.16", "Ti -0.02 2.98 -2.16", "Ti 0.00 0.00 -2.22", "Ti 2.57 4.46 -2.14", "Ti -5.15 0.00 -2.14", "Ti 2.57 -4.46 -2.14"]}, "heaped": {"shape": "three-dimensional", "raised_atoms": 1, "distances_between_neighbours_ang": [2.6, 2.6, 2.61, 2.68, 2.68, 2.69, 2.69, 2.7, 2.7, 2.88], "each_atom's_nearest_in_the_slab_ang": ["Ti 2.64, Ti 2.83, Ti 2.87", "Ti 3.38", "Ti 2.64, Ti 2.83, Ti 2.87", "Ti 2.63, Ti 2.63", "Ti 2.66, Ti 2.67", "Ti 2.66, Ti 2.67"], "heights_over_the_clean_slab's_highest_atom_but_H_ang": [2.17, 3.41, 2.17, 2.08, 2.17, 2.17], "largest_move_of_a_slab_atom_but_H_ang": 0.12, "bader_charge_e": -1.95, "atoms'_Hirshfeld_moments_muB": [0.0, 0.0, 0.0, 0.0, 0.0, 0.0], "moment_of_the_cell_muB": 0.0, "work_function_eV": 4.15, "binding_within_the_cluster_lifted_off_and_frozen_eV": 12.11, "binding_of_that_frozen_cluster_to_the_slab_eV": 13.74, "distance_to_its_periodic_image_ang": 5.9, "atoms_from_its_middle_ang": ["Al 2.15 0.85 -0.19", "Al 0.02 0.04 1.05", "Al -0.34 2.29 -0.19", "Al -1.10 -1.90 -0.28", "Al -2.33 0.48 -0.19", "Al 1.58 -1.77 -0.19"], "nearest_slab_atoms_ang": ["Ti -2.27 -0.95 -2.43", "Ti 0.32 -2.44 -2.43", "Ti 2.90 2.09 -2.41", "Ti 0.36 3.55 -2.41", "Ti 2.91 -0.89 -2.34", "Ti -2.23 2.08 -2.34", "Ti 0.29 0.50 -2.29", "Ti -2.24 -3.88 -2.37", "Ti -4.83 0.59 -2.31", "Ti 2.93 -3.89 -2.31", "N -1.41 -2.44 -3.52", "N 1.20 -0.93 -3.47", "N -1.41 0.57 -3.47"]}}, "lone_adatom": {"binding_against_the_free_atom_eV": {"PBEsol": 3.86, "r²SCAN+rVV10": 3.81, "RPBE": 3.23}, "in_PBEsol": {"each_atom's_nearest_in_the_slab_ang": ["Ti 2.64, Ti 2.65, Ti 2.65"], "heights_over_the_clean_slab's_highest_atom_but_H_ang": [2.01], "largest_move_of_a_slab_atom_but_H_ang": 0.04, "bader_charge_e": -0.49, "atoms'_Hirshfeld_moments_muB": [0.0], "moment_of_the_cell_muB": 5.2, "work_function_eV": 4.43}}, "free_atom's_unpaired_electrons": {"PBEsol": 1.0, "r²SCAN+rVV10": 1.0, "RPBE": 1.0}, "bulk_metal_cohesive_energy_eV": {"PBEsol": 3.81, "r²SCAN+rVV10": 3.74, "RPBE": 3.16}, "clean_slab_in_PBEsol": {"work_function_eV": 4.6}, "other_runs": "Those of the lone adatom, the clean slab and the other references are in this pair's record of two atoms, and each smaller cluster's in its own.", "notes_on_the_results": {"doubts": ["Under the flat cluster of 5, the slab's own moment changed by -7 μB in PBEsol.", "With 4, 5 and 6 Al a learned potential gave a lower structure that came too near its periodic image, such as an endless chain, so a larger cell may hold a lower and longer shape.", "The program questioned the state or energy of the lone adatom in RPBE (unconfirmed_state).", "The clean slab is magnetic in PBEsol, r²SCAN+rVV10 and RPBE, which may be an artefact, and the energies there include whatever of that magnetism the metal quenches."]}, "run_times": ["relaxations with a learned potential, and not DFT, 5 runs (102 atoms): 1 to 23 s each on one shared H100.", "search for a cluster's structures on the learned potential PET-MAD-S v1.6.0 (102 atoms): 477 s on 8 vCPUs (AMD EPYC).", "search for a cluster's structures on the learned potential PET-OMat-S v1.0.0 (102 atoms): 525 s on 8 vCPUs (AMD EPYC).", "PBEsol points of a first look at a cluster, in the DFT code, 8 runs (102 atoms): 92 to 137 s each on 16 vCPUs (AMD EPYC).", "PBEsol points of a first look at a cluster (first steps chosen on PET-OMat-S v1.0.0, corrected to them), in the DFT code, 7 runs (102 atoms): 114 to 161 s each on 16 vCPUs (AMD EPYC).", "PBEsol points of a first look at a cluster (first steps chosen on PET-MAD-S v1.6.0, corrected to them), in the DFT code, 5 runs (102 atoms): 105 to 154 s each on 16 vCPUs (AMD EPYC).", "PBEsol points that relax a cluster (first steps chosen on PET-OMat-S v1.0.0, corrected to them), in the DFT code, 2 runs (102 atoms): 183 to 411 s each on 16 vCPUs (AMD EPYC).", "PBEsol points that relax a cluster (first steps chosen on PET-MAD-S v1.6.0, corrected to them), in the DFT code, 3 runs (102 atoms): 107 to 280 s each on 16 vCPUs (AMD EPYC).", "PBEsol points that relax a cluster, with the search for lower states (first steps chosen on PET-MAD-S v1.6.0, corrected to them), in the DFT code, 2 runs (102 atoms): 275 to 349 s each on 32 vCPUs (AMD EPYC).", "r²SCAN+rVV10 points that relax a cluster, with the search for lower states (first steps chosen on PET-MAD-S v1.6.0, corrected to them), in the DFT code, 2 runs (102 atoms): 745 to 863 s each on 32 vCPUs (AMD EPYC).", "RPBE points that relax a cluster, with the search for lower states (first steps chosen on PET-MAD-S v1.6.0, corrected to them), in the DFT code, 2 runs (102 atoms): 490 to 540 s each on 32 vCPUs (AMD EPYC).", "PBEsol single points of a cluster lifted off its slab, with the search for lower states, in the DFT code, 2 runs (6 atoms): 62 to 97 s each on 8 vCPUs (AMD EPYC)."]}